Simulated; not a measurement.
{"material": "C2/c BiO₂(100) on P6₃/mmc MoSe₂(0001)", "family": "junctions of semiconductors and insulators", "design": {"substrate": "MoSe2", "film": "BiO2", "fit": 1}, "method": "One abrupt interface between two stoichiometric slabs in vacuum, at 0 K, with the film strained to the substrate. Indices are on the axes of each space group's standard setting. Each crystal was relaxed beforehand in r²SCAN+rVV10 in VASP. The learned potential PET-MAD ranked its faces and endings, and with D3 chose the arrangement, and but for magnetic metals and some other magnets set the film's thinning and inner displacements and each slab's far face, which DFT holds as they are. r²SCAN+rVV10 in our DFT code (PAW, 480 eV, dipole correction) relaxed up to 6 Å on each side of the interface, and the same atoms of each slab alone, for up to three pairs of endings. The values are those of the pair with the highest work of separation less the cost of its two cuts, which is the potential's less what the bare slabs gain in DFT. Band edges are those of the unstrained bulk crystals in HSE06, plus any spin–orbit shift from r²SCAN in VASP, lined up by the atoms' potentials in each slab's middle, and followed to the interface along any field there.", "check_against_measurements": {"summary": "The valence offsets were compared with published measurements on 103 pairs, whatever face was measured, and the conduction offsets on 40, many of them derived from measured gaps. They were 0.91 and 0.93 eV off (root mean square). Half of the valence offsets were within 0.38 eV, but 19 missed by over 1 eV, and the worst by 3.9 eV. Sorted afterwards, those with a face that is said to be made neutral by a partly filled plane, or with a warning of a field, did no better than predicting no change, and those with a gap of over 6 eV were about 1.2 eV off. The work and the dipole are unchecked. About a fifth of the library was added after this comparison: most of its magnets, ordered alloys and semimetals, every crystal of over 24 atoms, and those with Pr, Nd or a noble gas.", "properties": {"valence offset": {"bar": "missed, with a mean error in a change of 0.92 eV, against a bar of 0.35 and 1.76 for predicting no change", "least_change_taken_as_resolved": "0.95 eV"}, "conduction offset": {"bar": "missed, with a mean error in a change of 0.70 eV, against a bar of 0.35 and 1.42 for predicting no change", "least_change_taken_as_resolved": "0.95 eV"}}}, "known_limit": "Our DFT code often warns that a k-mesh, which is shifted off Γ, lacks the crystal's symmetry. For 107 bulk crystals with that warning, the HSE06 gaps were within 0.1 eV of VASP's. Its effect on the slabs is untested.", "warnings": ["Nothing tests how far the two crystals would react in time, or whether this interface could be grown. Other faces, endings or oxygen contents can give very different values."], "caution": "Some of these results are doubtful; see the notes after them.", "substrate": {"formula": "MoSe2", "space_group": "P6_3/mmc", "lattice_lengths_A": [3.31, 3.31, 13.126], "face": "(0001)", "cells_in_the_ending": 1, "outer_planes_before_relaxing": "Se, Mo at 1.7 Å", "on_the_relaxed_bare_face": "each element's outermost atom lies at a depth of 0.0 Å for Se and 1.7 Å for Mo", "hse06_gap_eV": 1.4, "r2scan_rvv10_gap_without_spin_orbit_coupling_eV": 1.0, "spin_orbit_coupling_included": true, "bare_ionisation_energy_eV": 5.4, "bare_electron_affinity_eV": 4.0}, "film": {"formula": "BiO2", "space_group": "C2/c", "lattice_lengths_A": [12.357, 5.165, 5.562], "face": "(100)", "cells_in_the_ending": 1, "outer_planes_before_relaxing": "Bi, O₂ at 1.1 Å, O₂ at 2.1 Å, Bi₂ at 2.9 Å (the cut goes through a plane of Bi₂, and leaves it partly filled, with Bi)", "on_the_relaxed_bare_face": "each element's outermost atom lies at a depth of 0.0 Å for Bi and 0.4 Å for O", "note": "The lattice lengths are the unstrained crystal's, and the bare levels the strained film's.", "hse06_gap_eV": 2.31, "r2scan_rvv10_gap_without_spin_orbit_coupling_eV": 1.63, "spin_orbit_coupling_included": true, "bare_ionisation_energy_eV": 6.27, "bare_electron_affinity_eV": 3.96}, "fit": "2 cells of BiO₂(100) on 6 of MoSe₂(0001), with [001] along [1-100], in 56.9 Å² and 168 atoms; the film is strained by +3.1% and −3.9% in the plane and +1.3% along its normal", "values": {"valence_offset_eV": -0.89, "conduction_offset_eV": 0.02, "work_of_separation_J_per_m2": 0.26, "shortest_distance_across_A": 3.42, "interface_dipole_eV": -0.02, "alignment": "between types I and II, as the two conduction edges are nearly level"}, "standard_errors": {}, "definitions": {"valence_offset_eV": "The film's valence edge less the substrate's.", "conduction_offset_eV": "The film's conduction edge less the substrate's.", "work_of_separation_J_per_m2": "The energy to part the interface into two relaxed slabs, with the film still strained.", "shortest_distance_across_A": "The shortest distance between an atom of the substrate and one of the film.", "interface_dipole_eV": "How far joining raises the film's levels against the substrate's, from where a common vacuum level puts them."}, "search": ["the learned potential PET-MAD, with D3's dispersion, relaxed 32 placings, and has a work of separation of 0.28 J/m² for this one", "MoSe₂ ends, before relaxing and in one cell of its face, in Se, Mo at 1.7 Å", "BiO₂ ends, before relaxing and in one cell of its face, in Bi, O₂ at 1.1 Å, O₂ at 2.1 Å, Bi₂ at 2.9 Å (the cut goes through a plane of Bi₂, and leaves it partly filled, with Bi)"], "other_endings": [], "bonding": "shortest distance across 3.42 Å (Bi–Se, the film's atom first); contacts within 1.17 times their covalent radii and 0.7 Å of both atoms' shortest: none", "structure": {"cell_A": [[0.0, 5.733, 0.0], [-9.93, 0.0, 0.0], [0.0, 0.0, 64.0]], "symbols": "Se Mo Se Se Mo Se Se Mo Se Se Mo Se Se Mo Se Se Mo Se Se Mo Se Se Mo Se Se Mo Se Se Mo Se Se Mo Se Se Mo Se Se Mo Se Se Mo Se Se Mo Se Se Mo Se Se Mo Se Se Mo Se Se Mo Se Se Mo Se Se Mo Se Se Mo Se Se Mo Se Se Mo Se Bi O O O O Bi Bi O O O O Bi Bi O O O O Bi Bi O O O O Bi Bi O O O O Bi Bi O O O O Bi Bi O O O O Bi Bi O O O O Bi Bi O O O O Bi Bi O O O O Bi Bi O O O O Bi Bi O O O O Bi Bi O O O O Bi Bi O O O O Bi Bi O O O O Bi Bi O O O O Bi", "substrate_atoms": 72, "positions_from_the_learned_potential_A": [[-4.96, 0.96, 7.7], [-6.62, 1.91, 9.36], [-4.96, 0.95, 11.0], [-6.62, 1.91, 14.29], [-4.96, 0.96, 15.95], [-6.62, 1.91, 17.61], [-4.96, 0.96, 20.85], [-6.62, 1.91, 22.51], [-4.96, 0.96, 24.17], [-6.59, 1.89, 27.45], [-4.94, 0.93, 29.11], [-6.61, 1.91, 30.73], [-6.62, 3.82, 7.7], [-8.27, 4.78, 9.36], [-6.62, 3.82, 11.0], [-8.27, 4.78, 14.29], [-6.62, 3.82, 15.95], [-8.27, 4.78, 17.61], [-6.62, 3.82, 20.85], [-8.27, 4.78, 22.51], [-6.62, 3.82, 24.17], [-8.25, 4.75, 27.43], [-6.6, 3.81, 29.09], [-8.25, 4.75, 30.76], [-1.65, 0.96, 7.7], [-3.31, 1.91, 9.36], [-1.65, 0.95, 11.0], [-3.31, 1.91, 14.29], [-1.66, 0.96, 15.95], [-3.31, 1.91, 17.61], [-1.66, 0.96, 20.85], [-3.31, 1.91, 22.51], [-1.66, 0.96, 24.17], [-3.28, 1.88, 27.46], [-1.63, 0.93, 29.11], [-3.29, 1.88, 30.77], [-3.31, 3.82, 7.7], [-4.96, 4.78, 9.36], [-3.31, 3.82, 11.0], [-4.96, 4.78, 14.29], [-3.31, 3.82, 15.95], [-4.96, 4.78, 17.61], [-3.31, 3.82, 20.85], [-4.96, 4.78, 22.51], [-3.31, 3.82, 24.17], [-4.93, 4.76, 27.45], [-3.29, 3.79, 29.1], [-4.94, 4.75, 30.75], [-8.27, 0.96, 7.7], [-9.93, 1.91, 9.36], [-8.27, 0.95, 11.0], [0.0, 1.91, 14.29], [-8.27, 0.96, 15.95], [0.0, 1.91, 17.61], [-8.27, 0.96, 20.85], [0.0, 1.91, 22.51], [-8.27, 0.96, 24.17], [-9.91, 1.88, 27.45], [-8.25, 0.92, 29.09], [-9.89, 1.89, 30.75], [-9.93, 3.82, 7.7], [-1.65, 4.78, 9.36], [-9.93, 3.82, 11.0], [-1.66, 4.78, 14.29], [0.0, 3.82, 15.95], [-1.66, 4.78, 17.61], [0.0, 3.82, 20.85], [-1.66, 4.78, 22.51], [0.0, 3.82, 24.17], [-1.63, 4.75, 27.45], [-9.9, 3.8, 29.1], [-1.63, 4.73, 30.75], [-8.05, 5.38, 56.3], [-8.99, 3.5, 55.86], [-4.95, 0.47, 55.78], [-7.44, 1.17, 54.66], [-6.8, 4.33, 54.75], [-8.32, 3.01, 53.99], [-5.71, 0.2, 53.89], [-9.22, 4.69, 53.03], [-4.9, 1.92, 53.07], [-7.46, 2.63, 52.13], [-6.58, 5.52, 52.04], [-5.88, 3.6, 50.97], [-8.19, 0.74, 50.97], [-6.58, 1.66, 49.88], [-7.5, 4.52, 49.89], [-4.9, 5.18, 48.84], [-9.18, 2.31, 48.85], [-5.8, 1.16, 48.01], [-8.28, 4.03, 48.01], [-6.7, 2.88, 47.17], [-7.38, 0.01, 47.17], [-5.01, 0.66, 46.13], [-9.06, 3.53, 46.13], [-8.37, 1.58, 45.04], [-5.71, 4.45, 45.04], [-9.07, 5.37, 43.95], [-5.02, 2.5, 43.95], [-7.38, 3.15, 42.91], [-6.7, 0.29, 42.92], [-8.28, 4.87, 42.07], [-5.8, 2.0, 42.07], [-9.18, 0.85, 41.24], [-4.9, 3.72, 41.24], [-7.49, 4.37, 40.2], [-6.58, 1.51, 40.2], [-5.88, 5.29, 39.11], [-8.19, 2.43, 39.11], [-6.6, 3.39, 37.96], [-7.51, 0.5, 38.05], [-4.87, 1.31, 37.03], [-9.16, 4.09, 37.01], [-5.74, 3.01, 36.09], [-8.37, 0.09, 36.2], [-6.62, 4.85, 35.45], [-7.29, 1.71, 35.34], [-5.11, 2.52, 34.19], [-9.1, 5.57, 34.28], [-6.02, 0.61, 33.82], [-3.09, 5.38, 56.3], [-4.03, 3.5, 55.86], [-9.91, 0.47, 55.78], [-2.48, 1.17, 54.66], [-1.84, 4.33, 54.75], [-3.36, 3.01, 53.99], [-0.74, 0.2, 53.89], [-4.26, 4.69, 53.03], [-9.86, 1.92, 53.07], [-2.49, 2.63, 52.13], [-1.61, 5.52, 52.04], [-0.92, 3.6, 50.97], [-3.23, 0.74, 50.97], [-1.62, 1.66, 49.88], [-2.53, 4.52, 49.89], [-9.86, 5.18, 48.84], [-4.22, 2.31, 48.85], [-0.83, 1.16, 48.01], [-3.31, 4.03, 48.01], [-1.73, 2.88, 47.17], [-2.41, 0.01, 47.17], [-0.05, 0.66, 46.13], [-4.1, 3.53, 46.13], [-3.4, 1.58, 45.04], [-0.75, 4.45, 45.04], [-4.1, 5.37, 43.95], [-0.05, 2.5, 43.95], [-2.42, 3.15, 42.91], [-1.73, 0.29, 42.92], [-3.31, 4.87, 42.07], [-0.83, 2.0, 42.07], [-4.21, 0.85, 41.24], [-9.86, 3.72, 41.24], [-2.53, 4.37, 40.2], [-1.62, 1.51, 40.2], [-0.92, 5.29, 39.11], [-3.23, 2.43, 39.11], [-1.64, 3.4, 37.96], [-2.54, 0.5, 38.05], [-9.84, 1.32, 37.04], [-4.19, 4.08, 36.99], [-0.78, 3.02, 36.1], [-3.39, 0.09, 36.19], [-1.64, 4.87, 35.44], [-2.33, 1.72, 35.35], [-0.13, 2.55, 34.21], [-4.12, 5.55, 34.28], [-1.06, 0.65, 33.81]], "relaxed_positions_A": [[-4.96, 0.96, 7.7], [-6.62, 1.91, 9.36], [-4.96, 0.95, 11.0], [-6.62, 1.91, 14.29], [-4.96, 0.96, 15.95], [-6.62, 1.91, 17.61], [-4.96, 0.96, 20.85], [-6.62, 1.91, 22.51], [-4.96, 0.96, 24.17], [-6.59, 1.89, 27.42], [-4.94, 0.93, 29.08], [-6.61, 1.91, 30.71], [-6.62, 3.82, 7.7], [-8.27, 4.78, 9.36], [-6.62, 3.82, 11.0], [-8.27, 4.78, 14.29], [-6.62, 3.82, 15.95], [-8.27, 4.78, 17.61], [-6.62, 3.82, 20.85], [-8.27, 4.78, 22.51], [-6.62, 3.82, 24.17], [-8.26, 4.76, 27.41], [-6.6, 3.81, 29.07], [-8.25, 4.76, 30.74], [-1.65, 0.96, 7.7], [-3.31, 1.91, 9.36], [-1.65, 0.95, 11.0], [-3.31, 1.91, 14.29], [-1.66, 0.96, 15.95], [-3.31, 1.91, 17.61], [-1.66, 0.96, 20.85], [-3.31, 1.91, 22.51], [-1.66, 0.96, 24.17], [-3.28, 1.88, 27.43], [-1.64, 0.93, 29.09], [-3.29, 1.88, 30.76], [-3.31, 3.82, 7.7], [-4.96, 4.78, 9.36], [-3.31, 3.82, 11.0], [-4.96, 4.78, 14.29], [-3.31, 3.82, 15.95], [-4.96, 4.78, 17.61], [-3.31, 3.82, 20.85], [-4.96, 4.78, 22.51], [-3.31, 3.82, 24.17], [-4.94, 4.76, 27.42], [-3.29, 3.79, 29.08], [-4.94, 4.75, 30.74], [-8.27, 0.96, 7.7], [-9.93, 1.91, 9.36], [-8.27, 0.95, 11.0], [0.0, 1.91, 14.29], [-8.27, 0.96, 15.95], [0.0, 1.91, 17.61], [-8.27, 0.96, 20.85], [0.0, 1.91, 22.51], [-8.27, 0.96, 24.17], [-9.91, 1.88, 27.42], [-8.25, 0.93, 29.07], [-9.9, 1.89, 30.73], [-9.93, 3.82, 7.7], [-1.65, 4.78, 9.36], [-9.93, 3.82, 11.0], [-1.66, 4.78, 14.29], [0.0, 3.82, 15.95], [-1.66, 4.78, 17.61], [0.0, 3.82, 20.85], [-1.66, 4.78, 22.51], [0.0, 3.82, 24.17], [-1.63, 4.75, 27.43], [-9.9, 3.8, 29.08], [-1.63, 4.73, 30.73], [-8.05, 5.37, 56.29], [-8.99, 3.49, 55.86], [-4.95, 0.46, 55.78], [-7.44, 1.17, 54.66], [-6.8, 4.32, 54.74], [-8.32, 3.0, 53.99], [-5.71, 0.19, 53.88], [-9.22, 4.69, 53.03], [-4.89, 1.92, 53.07], [-7.45, 2.62, 52.13], [-6.57, 5.52, 52.04], [-5.88, 3.6, 50.97], [-8.19, 0.73, 50.97], [-6.58, 1.65, 49.88], [-7.5, 4.51, 49.88], [-4.9, 5.17, 48.84], [-9.18, 2.31, 48.84], [-5.79, 1.15, 48.0], [-8.28, 4.02, 48.0], [-6.69, 2.87, 47.16], [-7.38, 0.0, 47.16], [-5.01, 0.66, 46.12], [-9.06, 3.52, 46.12], [-8.36, 1.58, 45.03], [-5.71, 4.45, 45.04], [-9.06, 5.36, 43.94], [-5.01, 2.49, 43.95], [-7.38, 3.15, 42.91], [-6.69, 0.28, 42.91], [-8.28, 4.87, 42.07], [-5.79, 2.0, 42.07], [-9.18, 0.85, 41.23], [-4.89, 3.71, 41.23], [-7.49, 4.37, 40.19], [-6.58, 1.5, 40.19], [-5.88, 5.29, 39.1], [-8.19, 2.42, 39.1], [-6.61, 3.39, 37.95], [-7.5, 0.5, 38.05], [-4.86, 1.32, 37.03], [-9.18, 4.11, 37.03], [-5.74, 3.02, 36.09], [-8.37, 0.1, 36.2], [-6.64, 4.84, 35.44], [-7.27, 1.7, 35.35], [-5.09, 2.52, 34.21], [-9.13, 5.57, 34.3], [-6.02, 0.62, 33.82], [-3.08, 5.37, 56.29], [-4.03, 3.49, 55.86], [-9.91, 0.46, 55.78], [-2.47, 1.17, 54.66], [-1.83, 4.32, 54.74], [-3.36, 3.0, 53.99], [-0.74, 0.19, 53.88], [-4.25, 4.69, 53.03], [-9.86, 1.92, 53.07], [-2.49, 2.62, 52.13], [-1.61, 5.52, 52.04], [-0.92, 3.6, 50.97], [-3.22, 0.73, 50.97], [-1.62, 1.65, 49.88], [-2.53, 4.51, 49.88], [-9.86, 5.17, 48.84], [-4.21, 2.31, 48.84], [-0.83, 1.15, 48.0], [-3.31, 4.02, 48.0], [-1.73, 2.87, 47.16], [-2.41, 0.0, 47.16], [-0.04, 0.66, 46.12], [-4.1, 3.52, 46.12], [-3.4, 1.58, 45.03], [-0.74, 4.45, 45.04], [-4.1, 5.36, 43.94], [-0.05, 2.49, 43.95], [-2.41, 3.15, 42.91], [-1.73, 0.28, 42.91], [-3.31, 4.87, 42.07], [-0.83, 2.0, 42.07], [-4.21, 0.85, 41.23], [-9.86, 3.71, 41.23], [-2.53, 4.37, 40.19], [-1.61, 1.5, 40.19], [-0.92, 5.29, 39.1], [-3.22, 2.42, 39.1], [-1.65, 3.4, 37.96], [-2.54, 0.5, 38.05], [-9.82, 1.34, 37.04], [-4.21, 4.1, 37.02], [-0.78, 3.03, 36.1], [-3.39, 0.09, 36.2], [-1.66, 4.86, 35.44], [-2.31, 1.72, 35.36], [-0.12, 2.56, 34.22], [-4.15, 5.54, 34.31], [-1.06, 0.67, 33.81]], "largest_force_eV_per_A": 0.06}, "notes_on_the_results": {"warnings": ["BiO₂'s bare levels, and so the dipole, are those of its partly filled plane, and may be far from a real surface's. So may the line-up, where the crystals hardly bond."]}, "run_times": ["structure search with the learned potential PET-MAD and D3 (168 atoms): 340 s on 16 vCPUs (AMD EPYC).", "r²SCAN+rVV10 potentials and edges of a bulk crystal in our DFT code, 2 runs (6 to 12 atoms): 5 to 20 s each on 16 vCPUs (AMD EPYC).", "HSE06 band edges of a bulk crystal in our DFT code, 2 runs (6 to 12 atoms): 9 to 13 s each on 16 vCPUs (AMD EPYC).", "r²SCAN+rVV10 relaxation of a slab in our DFT code, 3 runs (72 to 168 atoms): 81 to 348 s each on 16 vCPUs (AMD EPYC).", "r²SCAN+rVV10 single point of a slab in our DFT code, 3 runs (72 to 168 atoms): 46 to 246 s each on 16 vCPUs (AMD EPYC, Intel Xeon)."]}